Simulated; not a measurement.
{"formula": "Mn4FeCo10Ge5", "space_group": "R-3m", "property": "Bader charges", "method": {"name": "r²SCAN, with Bader's analysis of the density", "program": "our DFT code", "known_error": "In our tests on over 100 crystals, our DFT code's and VASP's mean charges of an element differed by 0.01 e in the median, and by about 0.3 e at most, in perchlorates, where our DFT code's match a calculation with all the electrons."}, "notes": ["Sites are numbered by element in the order of the structure's list, and are given only where an element's atoms differ by 0.05 e or more.", "A Bader charge is not an oxidation state: in a salt it's usually smaller, and in an alloy it also counts how the atoms share the space.", "Our own script averages the atoms' charges, and gives any maximum of the density on a bond between two like atoms of a non-metal or metalloid to those atoms.", "Electrons between the atoms, as in an electride, count as an atom's unless the density has a maximum there.", "The remaining notes are on the crystal's structure and ground state.", "r²SCAN can give a metal moments that are too large, or that the real one lacks, and can choose the wrong order."], "structure": {"cell": {"a": 4.022, "c": 49.249}, "sites": [["Mn", "6c", 0, 0, 0.2], ["Mn", "6c", 0, 0, 0.4], ["Fe", "3a", 0, 0, 0], ["Co", "6c", 0, 0, 0.0493], ["Co", "6c", 0, 0, 0.15], ["Co", "6c", 0, 0, 0.2499], ["Co", "6c", 0, 0, 0.3492], ["Co", "6c", 0, 0, 0.45], ["Ge", "3b", 0, 0, 0.5], ["Ge", "6c", 0, 0, 0.1], ["Ge", "6c", 0, 0, 0.2993]], "relaxed_in": "r²SCAN", "starting_structure": "a guess, made by putting other elements into another crystal's structure, and relaxing or resizing it with learned potentials"}, "values": {"mean_charges_e": {"Mn": 0.6, "Fe": 0.43, "Co": -0.24, "Ge": -0.08}, "charges_of_unlike_sites_e": {"Co1": -0.25, "Co2": -0.26, "Co3": -0.26, "Co4": -0.18, "Co5": -0.26}, "mean_basin_volumes_Å3": {"Mn": 10.0, "Fe": 10.2, "Co": 11.4, "Ge": 13.2}}, "ground_state": {"method": "r²SCAN", "program": "our DFT code", "energy_above_hull_meV_per_atom": 0, "magnetic_order": "ferromagnetic"}, "run_times": {"this_property": ["Our DFT code, r²SCAN single point with Bader charges (20 atoms, 1,250 k-points, spin-polarised): 3.3 min on 16 vCPUs (Intel Xeon)."]}}